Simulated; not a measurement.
{"property": "segregation of a dopant, solute or vacancy to a planar fault", "host": "AlSb", "host_structure": "zinc-blende", "fault": "intrinsic stacking fault on (1 1 1)", "guest": "C on a site of Al, at a charge of +1", "series": ["Guests on sites of Al at the intrinsic stacking fault on (1 1 1) in zinc-blende AlSb"], "definition": "A segregation energy is that of the cell with the guest at a site, less that with it at the reference, 13.8 Å from the fault's middle. A negative one means that the fault binds the guest. The cell has a uniform background of opposite charge, and no free carriers. The record is for this charge alone, which needn't be the stable one. The fault is polar: in r²SCAN an electron's potential energy steps by +0.005 eV across it, as the height rises towards the cation face. So a positive guest lies 0.005 eV higher anywhere below the fault, until free carriers screen the step. Its energies are shifted to count from the crystal on the other side, with the repeated cell's own field taken out. Every method takes r²SCAN's step, so they agree more than they otherwise would. ", "method": "r²SCAN in VASP 6.6.1, with plane waves and PAW, in a fixed periodic cell of 192 sites, in which the faults lie 29 Å apart and the guest 15.1 Å from its images. The learned potential PET-MAD, which knows no charge, relaxed 20 starts, with the guest or its neighbours pushed off each site. r²SCAN relaxed every atom, from each ideal site, shaken and without symmetry. It took the PAW files Sb_GW, Al and C, and our own optimiser moved the atoms. Any Bader charges are critic2's, on VASP's grid, and any moments are within the PAW spheres. The plane waves had a cutoff of 500 eV, with Gaussian smearing of 0.01 eV, and energies are taken to zero width. The k-mesh was 2×2×1, shifted off Γ. Each final structure was run with and without spin, unless it had closed shells and a gap of over 0.4 eV, and the lower state kept. HSE06 and PBEsol repeated the main sites as single points on r²SCAN's structures, at 500 and 500 eV. The structures were scaled by 0.998 for PBEsol, which brings the pure host to that functional's own volume. HSE06 began from r²SCAN's spin, at the one k-point (¼, ¼, ¼) and with a coarser grid for the orbitals, and its energies add r²SCAN's change from those to its own mesh and grid. There is no spin–orbit coupling, and no vibration or temperature. Neighbours are listed out to 3.26 Å, or to 1.22 times the nearest one's distance if that is more. The clean fault's and the perfect crystal's values are from smaller cells, with their own meshes and cutoffs. VASP's warning BRMIX is harmless where it comes from starting a charged cell with neutral atoms' densities.", "known_errors": "No segregation energy has been checked against a measurement. Wider or longer cells moved ten guests' energies by 0.003 eV (3%) on average, and at most by 0.019. A search with about three times the starts, and harder shakes, changed one of 32 cases drawn at random by over 0.01 eV: an interstitial H, by 0.08. None of those guests had a lone pair. Any checks and tests that are quoted were made in another program, our DFT code, on like cells. On 33 cases in semiconductors, the two programs' segregation energies differed on average by 0.005 eV (2%) in r²SCAN and 0.004 (2%) in HSE06, and at most by 0.04 of 1.5 eV.", "segregation_energy_on_the_site_nearest_the_fault's_middle_eV": {"r2SCAN": 0.018, "HSE06": 0.007, "PBEsol": 0.007}, "agreement": "A method is within 0.01 of zero, so the sign is unsure. They span 0.011, or 103% of their mean size.", "lowest_site_near_the_fault": {"height_ang": 4.03, "segregation_energy_eV": {"r2SCAN": -0.017, "HSE06": -0.02, "PBEsol": -0.018}}, "sites": [{"height_ang": 0.45, "segregation_energy_eV": {"r2SCAN": 0.018, "HSE06": 0.007, "PBEsol": 0.007}, "r2SCAN": {"without_the_guest": {"stacking": "hexagonal", "neighbours_ang": "3 Sb at 2.679, 1 Sb at 2.688"}, "neighbours_ang": "3 Sb at 2.317, 1 Sb at 2.338", "move_off_the_site_ang": 0.02, "bader_charge_e": -1.0, "gap_on_a_mesh_that_misses_the_band_edges_eV": 0.63}}, {"height_ang": -3.14, "segregation_energy_eV": {"r2SCAN": 0.054, "HSE06": 0.045, "PBEsol": 0.043}, "r2SCAN": {"without_the_guest": {"stacking": "hexagonal", "neighbours_ang": "3 Sb at 2.678, 1 Sb at 2.688"}, "neighbours_ang": "3 Sb at 2.322, 1 Sb at 2.340", "move_off_the_site_ang": 0.01, "bader_charge_e": -1.0, "gap_on_a_mesh_that_misses_the_band_edges_eV": 0.63}}, {"height_ang": 4.03, "segregation_energy_eV": {"r2SCAN": -0.017, "HSE06": -0.02, "PBEsol": -0.018}, "r2SCAN": {"without_the_guest": {"stacking": "cubic", "neighbours_ang": "4 Sb at 2.676"}, "neighbours_ang": "4 Sb at 2.320", "move_off_the_site_ang": 0.01, "bader_charge_e": -1.0, "gap_on_a_mesh_that_misses_the_band_edges_eV": 0.64}}, {"height_ang": 11.17, "segregation_energy_eV": {"r2SCAN": 0.001}, "r2SCAN": {"without_the_guest": {"stacking": "cubic", "neighbours_ang": "4 Sb at 2.676"}, "neighbours_ang": "1 Sb at 2.319, 3 Sb at 2.325", "move_off_the_site_ang": 0.0, "bader_charge_e": -1.0, "gap_on_a_mesh_that_misses_the_band_edges_eV": 0.59}}, {"height_ang": -13.85, "role": "the reference", "stands_at_eV": 0.005, "r2SCAN": {"without_the_guest": {"stacking": "cubic", "neighbours_ang": "4 Sb at 2.676"}, "neighbours_ang": "4 Sb at 2.323", "move_off_the_site_ang": 0.0, "bader_charge_e": -1.0, "gap_on_a_mesh_that_misses_the_band_edges_eV": 0.59}}], "clean_fault_r2SCAN": {"energy_mJ_per_m2": 29.4, "expansion_along_the_normal_ang": 0.032, "volume_for_each_site_ang3": 29.55}, "perfect_crystal_r2SCAN": {"space_group": "F-43m (216)", "unstrained_cell_to_which_the_indices_refer": {"a_ang": 6.181, "b_ang": 6.181, "c_ang": 6.181, "alpha": 90.0, "beta": 90.0, "gamma": 90.0}, "bulk_modulus_at_fixed_shape_and_sites_GPa": 56, "unstrained_gap_on_its_own_denser_mesh_eV": 1.49}, "structures_r2SCAN": {"about": "The atoms are those nearest the guest, in Å from it, with z along the fault's normal.", "cell_ang": [[13.112, -7.57, 0.0], [0.0, 15.14, 0.0], [0.0, 0.0, 28.58]], "at_a_height_of_0.45_ang": ["C 0.000 0.000 0.000", "Sb -1.891 -1.092 -0.771", "Sb 0.000 2.186 -0.770", "Sb 1.893 -1.093 -0.770", "Sb 0.002 0.001 2.338", "Al -2.090 -3.733 0.046", "Al -4.277 0.055 0.046", "Al 2.187 3.677 0.046", "Al 4.278 0.055 0.046", "Al -2.186 3.678 0.046", "Al 2.092 -3.733 0.046", "Al -2.114 -1.221 -3.521", "Al 0.001 2.443 -3.520", "Al 2.117 -1.221 -3.520", "Al -2.166 -1.251 3.487", "Al 0.002 2.505 3.487", "Al 2.171 -1.251 3.487", "Sb 0.001 0.000 -4.549"], "at_the_reference": ["C 0.000 0.000 0.000", "Sb -0.003 -0.002 2.320", "Sb 1.897 1.095 -0.776", "Sb -0.003 -2.191 -0.775", "Sb -1.899 1.094 -0.775", "Al 2.165 -1.253 3.463", "Al -0.003 2.502 3.463", "Al 2.101 1.214 -3.517", "Al -0.002 -2.428 -3.516", "Al -2.105 1.214 -3.516", "Al -2.171 -1.254 3.463", "Al 2.101 3.729 0.027", "Al 4.279 -0.044 0.027", "Al 2.176 -3.687 0.027", "Al -2.105 3.728 0.027", "Al -2.180 -3.686 0.027", "Al -4.283 -0.044 0.027"]}, "run_times": ["r²SCAN relaxation of the perfect crystal, in VASP (2 atoms): 139 s on 16 vCPUs (AMD EPYC).", "r²SCAN relaxation of a fault, with single points of it and of the perfect crystal, in VASP, 2 runs (16 to 28 atoms): 606 to 911 s each on 32 vCPUs (AMD EPYC, Intel Xeon).", "a search of a guest's sites and forms on the learned potential PET-MAD (192 atoms): 155 s on 16 vCPUs (AMD EPYC).", "r²SCAN runs of the wide cell without a guest, in VASP, 2 runs (192 atoms): 1,776 to 4,555 s each on 32 vCPUs (AMD EPYC).", "r²SCAN relaxation and single point of a guest at one site, in VASP, 5 runs (192 atoms): 4,105 to 7,604 s each on 32 vCPUs (AMD EPYC, Intel Xeon).", "HSE06 single points on r²SCAN's structures, in VASP, 4 runs (192 atoms): 3,389 to 3,869 s each on 32 vCPUs (AMD EPYC).", "PBEsol search for the perfect crystal's volume, in VASP (2 atoms): 26 s on 16 vCPUs (AMD EPYC).", "PBEsol single points on r²SCAN's structures, in VASP, 4 runs (192 atoms): 604 to 1,060 s each on 32 vCPUs (AMD EPYC, Intel Xeon)."]}